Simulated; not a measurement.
{"formula": "NaTlRaO3", "space_group": "C2/c", "property": "effective masses", "method": {"name": "r²SCAN without spin–orbit coupling or phonons, as the bare bands' conductivity masses, averaged over each edge's carriers at 300 K", "program": "The DFT code and BoltzTraP2 26.3.1", "known_error": "In our tests against HSE06 with spin–orbit coupling, r²SCAN's mean masses were 8% off for the electrons of 12 semiconductors and 13% off for the holes of nine, which were mostly too light."}, "notes": ["A carrier's mass is the harmonic mean over directions.", "The distance to the next band is the least at one k-point, among the states within 0.1 eV of the edge.", "Coordinates of k are in the reciprocal axes of the conventional cell.", "The remaining notes are on the crystal's structure and ground state.", "Nearly all the compounds of Ra from which the hull is built are copies of like elements' compounds, so a missing competing phase is likelier than usual.", "The gap in r²SCAN is typically 20 to 30% too narrow, by our tests."], "values": {"electron_mass_mₑ": 0.33, "electron_masses_by_direction_mₑ": {"along b": 0.3, "along c": 0.34, "normal to the bc plane": 0.37}, "electron_density_of_states_mass_mₑ": 0.32, "effective_density_of_conduction_states_at_300_K_per_cm3": 4.6e+18, "conduction_bottom_at": "Γ", "distance_to_the_next_conduction_band_eV": 2.46, "hole_mass_mₑ": 2.7, "hole_masses_by_direction_mₑ": {"at 14° from c": 1.3, "along b": 3.7, "at 14° from the normal to the bc plane": 12}, "hole_density_of_states_mass_mₑ": 5.4, "effective_density_of_valence_states_at_300_K_per_cm3": 3.1e+20, "valence_top_at": "near k = (0.16, 0, 0.01)", "distance_to_the_next_valence_band_eV": 0.17}, "structure": {"cell": {"a": 5.938, "b": 11.818, "c": 5.96, "beta": 103.17}, "sites": [["Na", "4e", 0, 0.0614, 0.25], ["Tl", "4e", 0, 0.4402, 0.25], ["Ra", "4e", 0, 0.7547, 0.25], ["O", "4e", 0, 0.2578, 0.25], ["O", "8f", 0.2338, 0.4425, 0.9899]], "relaxed_in": "r²SCAN", "starting_structure": "a guess, made by putting other elements into another crystal's structure, with its cell estimated from like compounds, by learned potentials and a fit to DFT's volumes"}, "ground_state": {"method": "r²SCAN", "program": "dft", "energy_above_hull_meV_per_atom": 0, "magnetic_order": "none"}, "notes_on_the_results": {"notes": ["The valence band comes within 0.02 eV of its top at Γ too."]}, "run_times": {"this_property": ["r²SCAN single point with band energies, 5 runs (12 atoms, 45 k-points): from 10 s (bands at 94 k-points) to 24 s (bands at 320 k-points) on 16 vCPUs (Intel Xeon), summing to 84 s.", "r²SCAN single point with band energies (12 atoms, 45 k-points, bands at 1 k-point): 12 s on 4 vCPUs (Intel Xeon).", "BoltzTraP2, band interpolation and Boltzmann transport (12 atoms, 7 bands, 618 irreducible k-points): 7 s on 4 vCPUs (Intel Xeon).", "Together these used 24 vCPU-minutes."]}}